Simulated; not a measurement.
{"property": "segregation of a dopant, solute or vacancy to a planar fault", "host": "ZnO", "host_structure": "wurtzite", "fault": "I1 stacking fault on (0 0 0 1)", "guest": "Sc on a site of Zn, at a charge of +1", "series": ["Guests on sites of Zn at the I1 stacking fault on (0 0 0 1) in wurtzite ZnO"], "definition": "A segregation energy is that of the cell with the guest at a site, less that with it at the reference, 11.4 Å from the fault's middle. A negative one means that the fault binds the guest. The cell has a uniform background of opposite charge, and no free carriers. The record is for this charge alone, which needn't be the stable one. The fault is polar: in r²SCAN an electron's potential energy steps by −0.082 eV across it, as the height rises towards the cation face. So a positive guest lies 0.082 eV higher anywhere above the fault, until free carriers screen the step. Its energies are shifted to count from the crystal on the other side, with the repeated cell's own field taken out. Every method takes r²SCAN's step, so they agree more than they otherwise would.", "method": "r²SCAN, with plane waves and PAW, in a fixed periodic cell of 216 sites, in which the faults lie 23 Å apart and the guest 11.2 Å from its images. The learned potential PET-MAD, which knows no charge, relaxed 24 starts, with the guest or its neighbours pushed off each site. r²SCAN relaxed every atom, from each ideal site, shaken and without symmetry. The plane waves faded out smoothly about a cutoff of 540 eV, with Gaussian smearing of 0.01 eV, and energies are taken to zero width. The k-mesh was 2×2×1, shifted off Γ. The DFT code's search for lower electronic states ran on each final structure, and included magnetic ones. HSE06 and PBEsol repeated the main sites as single points on r²SCAN's structures, at 510 and 510 eV. The structures were scaled by 0.999 for PBEsol, which brings the pure host to that functional's own volume. There is no spin–orbit coupling, and no vibration or temperature. Neighbours are listed out to 2.40 Å, or to 1.22 times the nearest one's distance if that is more.", "known_errors": "No segregation energy has been checked against a measurement. Wider or longer cells moved ten guests' energies by 0.003 eV (3%) on average, and at most by 0.019. A search with about three times the starts, and harder shakes, changed one of 32 cases drawn at random by over 0.01 eV: an interstitial H, by 0.08. None of those guests had a lone pair.", "segregation_energy_on_the_site_nearest_the_fault's_middle_eV": {"r2SCAN": 0.018, "HSE06": 0.016, "PBEsol": 0.022}, "agreement": "The methods agree on the sign. They span 0.006, or 32% of their mean size.", "lowest_site_near_the_fault": {"height_ang": -3.6, "segregation_energy_eV": {"r2SCAN": 0.002, "HSE06": -0.003, "PBEsol": 0.006}}, "sites": [{"height_ang": -0.99, "segregation_energy_eV": {"r2SCAN": 0.018, "HSE06": 0.016, "PBEsol": 0.022}, "r2SCAN": {"without_the_guest": {"stacking": "cubic", "neighbours_ang": "3 O at 1.971, 1 O at 1.983", "bader_charge_e": 1.29}, "neighbours_ang": "3 O at 1.987, 1 O at 2.002", "move_off_the_site_ang": 0.06, "bader_charge_e": 2.02, "gap_on_a_mesh_that_misses_the_band_edges_eV": 1.75}}, {"height_ang": 1.62, "segregation_energy_eV": {"r2SCAN": 0.123, "HSE06": 0.122, "PBEsol": 0.115}, "r2SCAN": {"without_the_guest": {"stacking": "hexagonal", "neighbours_ang": "3 O at 1.971, 1 O at 1.978", "bader_charge_e": 1.28}, "neighbours_ang": "4 O at 1.989", "move_off_the_site_ang": 0.01, "bader_charge_e": 2.02, "gap_on_a_mesh_that_misses_the_band_edges_eV": 1.74}}, {"height_ang": -3.6, "segregation_energy_eV": {"r2SCAN": 0.002, "HSE06": -0.003, "PBEsol": 0.006}, "r2SCAN": {"without_the_guest": {"stacking": "hexagonal", "neighbours_ang": "3 O at 1.971, 1 O at 1.978", "bader_charge_e": 1.29}, "neighbours_ang": "3 O at 1.988, 1 O at 1.996", "move_off_the_site_ang": 0.05, "bader_charge_e": 2.03, "gap_on_a_mesh_that_misses_the_band_edges_eV": 1.78}}, {"height_ang": 4.23, "segregation_energy_eV": {"r2SCAN": 0.087}, "r2SCAN": {"without_the_guest": {"stacking": "hexagonal", "neighbours_ang": "3 O at 1.971, 1 O at 1.978", "bader_charge_e": 1.29}, "neighbours_ang": "3 O at 1.988, 1 O at 1.995", "move_off_the_site_ang": 0.05, "bader_charge_e": 2.03, "gap_on_a_mesh_that_misses_the_band_edges_eV": 1.73}}, {"height_ang": 9.44, "segregation_energy_eV": {"r2SCAN": 0.083}, "r2SCAN": {"without_the_guest": {"stacking": "hexagonal", "neighbours_ang": "3 O at 1.971, 1 O at 1.978", "bader_charge_e": 1.29}, "neighbours_ang": "3 O at 1.988, 1 O at 1.996", "move_off_the_site_ang": 0.05, "bader_charge_e": 2.03, "gap_on_a_mesh_that_misses_the_band_edges_eV": 1.76}}, {"height_ang": -11.42, "role": "the reference", "stands_at_eV": 0.0, "r2SCAN": {"without_the_guest": {"stacking": "hexagonal", "neighbours_ang": "3 O at 1.971, 1 O at 1.978", "bader_charge_e": 1.29}, "neighbours_ang": "3 O at 1.988, 1 O at 1.996", "move_off_the_site_ang": 0.05, "bader_charge_e": 2.03, "gap_on_a_mesh_that_misses_the_band_edges_eV": 1.79}}], "clean_fault_r2SCAN": {"energy_mJ_per_m2": 34.0, "expansion_along_the_normal_ang": 0.012, "volume_for_each_site_ang3": 11.82}, "perfect_crystal_r2SCAN": {"space_group": "P6_3mc (186)", "unstrained_cell_to_which_the_indices_refer": {"a_ang": 3.236, "b_ang": 3.236, "c_ang": 5.212, "alpha": 90.0, "beta": 90.0, "gamma": 120.0}, "bulk_modulus_at_fixed_shape_and_sites_GPa": 150, "unstrained_gap_eV": 1.26}, "structures_r2SCAN": {"about": "The atoms are those nearest the guest, in Å from it, with z along the fault's normal.", "cell_ang": [[9.707, -5.604, 0.0], [0.0, 11.208, 0.0], [-1.618, 0.934, 23.465]], "at_a_height_of_-0.99_ang": ["Sc 0.000 0.000 0.000", "O 1.645 -0.950 -0.584", "O -1.645 -0.950 -0.584", "O 0.000 1.899 -0.584", "O 0.001 0.000 2.002", "O -0.001 0.000 -3.101", "Zn 1.657 -0.957 -2.612", "Zn -1.658 -0.957 -2.612", "Zn -0.001 1.914 -2.612", "Zn 1.648 2.851 0.058", "Zn 3.293 0.002 0.058", "Zn -1.645 -2.853 0.058", "Zn 1.645 -2.853 0.058", "Zn -3.293 0.002 0.058", "Zn -1.648 2.851 0.058", "Zn -1.643 0.949 2.699", "Zn 0.001 -1.898 2.700", "Zn 1.645 0.949 2.700"], "at_the_reference": ["Sc 0.000 0.000 0.000", "O -1.644 -0.949 -0.590", "O 1.644 -0.949 -0.590", "O 0.000 1.898 -0.590", "O 0.000 0.000 1.996", "O 0.000 0.000 -3.110", "Zn -1.656 -0.956 -2.618", "Zn 1.656 -0.956 -2.618", "Zn 0.000 1.912 -2.618", "Zn 1.648 2.851 0.050", "Zn 3.293 0.001 0.050", "Zn -1.645 -2.852 0.050", "Zn 1.645 -2.852 0.050", "Zn -3.293 0.001 0.050", "Zn -1.647 2.851 0.050", "Zn -1.645 -0.950 2.693", "Zn 1.644 -0.950 2.693", "Zn 0.000 1.899 2.693"]}, "run_times": ["r²SCAN relaxation of the perfect crystal, in the DFT code (4 atoms): 13 s on 8 vCPUs (AMD EPYC).", "r²SCAN relaxation of a fault, with single points of it and of the perfect crystal, in the DFT code, 2 runs (18 to 38 atoms): 54 to 110 s each on 16 vCPUs (AMD EPYC).", "a search of a guest's sites and forms on the learned potential PET-MAD (216 atoms): 98 s on 16 vCPUs (AMD EPYC).", "r²SCAN runs of the wide cell without a guest, in the DFT code, 2 runs (216 atoms): 22 to 176 s each on 16 vCPUs (AMD EPYC).", "r²SCAN relaxation and single point of a guest at one site, in the DFT code, 6 runs (216 atoms): 338 to 2,135 s each on 16 vCPUs (AMD EPYC, Intel Xeon).", "HSE06 single points on r²SCAN's structures, in the DFT code (216 atoms): 92 s on one H100.", "PBEsol search for the perfect crystal's volume, in the DFT code (4 atoms): 4 s on 8 vCPUs (AMD EPYC).", "PBEsol single points on r²SCAN's structures, in the DFT code, 4 runs (216 atoms): 163 to 256 s each on 16 vCPUs (AMD EPYC, AMD EPYC 9755, Intel Xeon, Intel Xeon 6975P-C)."]}